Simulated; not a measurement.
{"formula": "FrPaAs2", "space_group": "R-3m", "property": "Bader charges", "method": {"name": "r²SCAN+rVV10, with Bader's analysis of the density", "program": "our DFT code", "known_error": "In our tests on over 100 crystals, our DFT code's and VASP's mean charges of an element differed by 0.01 e in the median, and by about 0.3 e at most, in perchlorates, where our DFT code's match a calculation with all the electrons."}, "notes": ["A Bader charge is not an oxidation state: in a salt it's usually smaller, and in an alloy it also counts how the atoms share the space.", "Our own script averages the atoms' charges, and gives any maximum of the density on a bond between two like atoms of a non-metal or metalloid to those atoms.", "The values leave out spin–orbit coupling.", "The remaining notes are on the crystal's structure and ground state.", "Nearly all the compounds of Fr from which the hull is built are copies of like elements' compounds, so a missing competing phase is likelier than usual.", "Few compounds of Pa have been made, so a missing competing phase is likelier than usual.", "The gap in r²SCAN+rVV10 is typically 20 to 30% too narrow, by our tests."], "values": {"mean_charges_e": {"Fr": 0.73, "Pa": 1.91, "As": -1.32}, "mean_basin_volumes_Å3": {"Fr": 41.7, "Pa": 22.1, "As": 35.1}}, "structure": {"cell": {"a": 4.279, "c": 25.367}, "sites": [["Fr", "3a", 0, 0, 0], ["Pa", "3b", 0, 0, 0.5], ["As", "6c", 0, 0, 0.2228]], "relaxed_in": "r²SCAN+rVV10", "starting_structure": "a guess, made by putting other elements into another crystal's structure, with its cell estimated from like compounds, by learned potentials and a fit to DFT's volumes"}, "ground_state": {"method": "r²SCAN+rVV10", "program": "our DFT code", "energy_above_hull_meV_per_atom": 0, "magnetic_order": "none"}, "run_times": {"this_property": ["Our DFT code, r²SCAN+rVV10 single point with Bader charges (4 atoms, 338 k-points): 34 s on 4 vCPUs (Intel Xeon)."]}}